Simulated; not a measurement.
{"material": "P2₁ Te₂O₅(001) on P4₂/mnm MgF₂(101)", "family": "junctions of semiconductors and insulators", "design": {"substrate": "MgF2", "film": "Te2O5", "fit": 1}, "method": "One abrupt interface between two stoichiometric slabs in vacuum, at 0 K, with the film strained to the substrate. Indices are on the axes of each space group's standard setting. Each crystal was relaxed beforehand in r²SCAN+rVV10 in VASP. The learned potential PET-MAD ranked its faces and endings, and with D3 chose the arrangement, and but for magnetic metals and some other magnets set the film's thinning and inner displacements and each slab's far face, which DFT holds as they are. r²SCAN+rVV10 in our DFT code (PAW, 480 eV, dipole correction) relaxed up to 6 Å on each side of the interface, and the same atoms of each slab alone, for up to three pairs of endings. The values are those of the pair with the highest work of separation less the cost of its two cuts, which is the potential's less what the bare slabs gain in DFT. Band edges are those of the unstrained bulk crystals in HSE06, plus any spin–orbit shift from r²SCAN in VASP, lined up by the atoms' potentials in each slab's middle, and followed to the interface along any field there.", "check_against_measurements": {"summary": "The valence offsets were compared with published measurements on 103 pairs, whatever face was measured, and the conduction offsets on 40, many of them derived from measured gaps. They were 0.91 and 0.93 eV off (root mean square). Half of the valence offsets were within 0.38 eV, but 19 missed by over 1 eV, and the worst by 3.9 eV. Sorted afterwards, those with a face that is said to be made neutral by a partly filled plane, or with a warning of a field, did no better than predicting no change, and those with a gap of over 6 eV were about 1.2 eV off. The work and the dipole are unchecked. About a fifth of the library was added after this comparison: most of its magnets, ordered alloys and semimetals, every crystal of over 24 atoms, and those with Pr, Nd or a noble gas.", "properties": {"valence offset": {"bar": "missed, with a mean error in a change of 0.92 eV, against a bar of 0.35 and 1.76 for predicting no change", "least_change_taken_as_resolved": "0.95 eV"}, "conduction offset": {"bar": "missed, with a mean error in a change of 0.70 eV, against a bar of 0.35 and 1.42 for predicting no change", "least_change_taken_as_resolved": "0.95 eV"}}}, "warnings": ["Nothing tests how far the two crystals would react in time, or whether this interface could be grown. Other faces, endings or oxygen contents can give very different values."], "caution": "Some of these results are doubtful; see the notes after them.", "substrate": {"formula": "MgF2", "space_group": "P4_2/mnm", "lattice_lengths_A": [4.586, 4.586, 3.027], "face": "(101)", "cells_in_the_ending": 1, "outer_planes_before_relaxing": "F₂, Mg₂ at 0.8 Å, F₂ at 1.5 Å, F₂ at 2.5 Å", "on_the_relaxed_bare_face": "each element's outermost atom lies at a depth of 0.0 Å for F and 0.8 Å for Mg", "hse06_gap_eV": 9.63, "r2scan_rvv10_gap_without_spin_orbit_coupling_eV": 8.14, "spin_orbit_coupling_included": false, "bare_ionisation_energy_eV": 10.65, "bare_electron_affinity_eV": 1.02}, "film": {"formula": "Te2O5", "space_group": "P2_1", "lattice_lengths_A": [5.371, 4.681, 7.903], "face": "(001)", "cells_in_the_ending": 1, "outer_planes_before_relaxing": "O, Te at 0.8 Å, O₂ at 2.1 Å, O₂ at 3.0 Å (the cut goes through a plane of O₂, and leaves it partly filled, with O)", "on_the_relaxed_bare_face": "each element's outermost atom lies at a depth of 0.0 Å for O and 0.8 Å for Te", "note": "The lattice lengths are the unstrained crystal's, and the bare levels the strained film's.", "hse06_gap_eV": 3.33, "r2scan_rvv10_gap_without_spin_orbit_coupling_eV": 2.56, "spin_orbit_coupling_included": true, "bare_ionisation_energy_eV": 8.23, "bare_electron_affinity_eV": 4.9}, "fit": "1 cell of Te₂O₅(001) on 1 of MgF₂(101), with [010] along [010], in 25.2 Å² and 90 atoms; the film is strained by +2.3% and −2.0% in the plane and −0.3% along its normal", "values": {"valence_offset_eV": 2.39, "conduction_offset_eV": -3.91, "work_of_separation_J_per_m2": 0.97, "shortest_distance_across_A": 2.0, "interface_dipole_eV": -0.03, "alignment": "straddling (type I), with the lower conduction edge in Te₂O₅ and the higher valence edge in Te₂O₅"}, "standard_errors": {}, "definitions": {"valence_offset_eV": "The film's valence edge less the substrate's.", "conduction_offset_eV": "The film's conduction edge less the substrate's.", "work_of_separation_J_per_m2": "The energy to part the interface into two relaxed slabs, with the film still strained.", "shortest_distance_across_A": "The shortest distance between an atom of the substrate and one of the film.", "interface_dipole_eV": "How far joining raises the film's levels against the substrate's, from where a common vacuum level puts them."}, "search": ["the learned potential PET-MAD, with D3's dispersion, relaxed 32 placings, and has a work of separation of 1.01 J/m² for this one", "MgF₂ ends, before relaxing and in one cell of its face, in F₂, Mg₂ at 0.8 Å, F₂ at 1.5 Å, F₂ at 2.5 Å", "Te₂O₅ ends, before relaxing and in one cell of its face, in O, Te at 0.8 Å, O₂ at 2.1 Å, O₂ at 3.0 Å (the cut goes through a plane of O₂, and leaves it partly filled, with O)", "Te₂O₅ is chiral, and the search may have laid it in either hand"], "other_endings": [], "bonding": "shortest distance across 2.00 Å (O–Mg, the film's atom first); contacts within 1.17 times their covalent radii and 0.7 Å of both atoms' shortest: O–Mg 4.0 per nm² at 2.00 Å", "structure": {"cell_A": [[4.586, 0.0, 0.0], [0.0, 5.495, 0.0], [0.0, 0.0, 57.6]], "symbols": "F F Mg Mg F F F F Mg Mg F F F F Mg Mg F F F F Mg Mg F F F F Mg Mg F F F F Mg Mg F F F F Mg Mg F F F F Mg Mg F F O Te O O O O Te Te O O O O Te O O Te O O O O Te Te O O O O Te O O Te O O O O Te Te O O O O Te O", "substrate_atoms": 48, "positions_from_the_learned_potential_A": [[1.38, 5.0, 7.15], [0.91, 2.26, 7.15], [0.13, 0.72, 7.94], [2.16, 3.47, 7.94], [3.19, 1.84, 8.6], [3.69, 4.58, 8.61], [1.39, 3.35, 9.73], [0.9, 0.6, 9.73], [4.57, 4.5, 10.44], [2.31, 1.75, 10.44], [3.19, 0.16, 11.2], [3.69, 2.9, 11.2], [1.39, 1.68, 12.21], [0.9, 4.43, 12.21], [0.0, 2.84, 12.98], [2.29, 0.09, 12.98], [3.2, 4.0, 13.74], [3.68, 1.25, 13.74], [1.39, 0.01, 14.74], [0.9, 2.76, 14.74], [0.0, 1.17, 15.51], [2.29, 3.92, 15.51], [3.2, 2.33, 16.27], [3.68, 5.08, 16.27], [1.39, 3.84, 17.27], [0.9, 1.1, 17.27], [0.0, 5.0, 18.03], [2.29, 2.25, 18.03], [3.2, 0.66, 18.8], [3.68, 3.41, 18.8], [1.39, 2.18, 19.79], [0.9, 4.92, 19.79], [0.0, 3.33, 20.56], [2.29, 0.59, 20.56], [3.19, 4.48, 21.31], [3.68, 1.75, 21.32], [1.38, 0.51, 22.31], [0.91, 3.26, 22.32], [0.01, 1.69, 23.11], [2.29, 4.41, 23.1], [3.22, 2.85, 23.89], [3.68, 0.09, 23.79], [1.39, 4.35, 24.87], [0.98, 1.54, 24.85], [4.53, 5.47, 25.53], [2.3, 2.75, 25.73], [3.41, 1.26, 26.36], [3.68, 4.01, 26.42], [3.84, 3.6, 50.45], [2.33, 4.01, 49.56], [2.98, 5.42, 48.34], [2.51, 2.62, 48.2], [0.45, 3.99, 47.38], [0.46, 1.23, 47.34], [3.86, 5.38, 46.66], [1.56, 2.61, 46.52], [2.76, 1.26, 45.84], [2.76, 4.0, 45.82], [0.24, 5.3, 45.0], [0.73, 2.59, 44.82], [4.42, 4.0, 43.63], [1.47, 4.35, 42.83], [3.76, 0.31, 42.68], [2.12, 0.66, 41.88], [3.02, 2.06, 40.69], [2.51, 4.79, 40.55], [0.5, 0.64, 39.72], [0.48, 3.38, 39.68], [3.88, 2.02, 39.03], [1.59, 4.74, 38.88], [2.77, 3.39, 38.23], [2.79, 0.63, 38.2], [0.22, 1.98, 37.36], [0.73, 4.71, 37.22], [4.42, 0.62, 36.03], [1.47, 0.97, 35.23], [3.76, 2.42, 35.08], [2.12, 2.77, 34.28], [2.98, 4.18, 33.05], [2.51, 1.47, 32.9], [0.42, 2.76, 32.08], [0.46, 5.49, 32.07], [3.83, 4.16, 31.37], [1.54, 1.39, 31.25], [2.75, 0.06, 30.56], [2.7, 2.8, 30.53], [0.18, 4.12, 29.68], [0.63, 1.32, 29.6], [4.44, 2.68, 28.39], [1.41, 2.94, 27.5]], "relaxed_positions_A": [[1.38, 5.0, 7.15], [0.91, 2.26, 7.15], [0.13, 0.72, 7.94], [2.16, 3.47, 7.94], [3.19, 1.84, 8.6], [3.69, 4.58, 8.61], [1.39, 3.35, 9.73], [0.9, 0.6, 9.73], [4.57, 4.5, 10.44], [2.31, 1.75, 10.44], [3.19, 0.16, 11.2], [3.69, 2.9, 11.2], [1.39, 1.68, 12.21], [0.9, 4.43, 12.21], [0.0, 2.84, 12.98], [2.29, 0.09, 12.98], [3.2, 4.0, 13.74], [3.68, 1.25, 13.74], [1.39, 0.01, 14.74], [0.9, 2.76, 14.74], [0.0, 1.17, 15.51], [2.29, 3.92, 15.51], [3.2, 2.33, 16.27], [3.68, 5.08, 16.27], [1.39, 3.84, 17.27], [0.9, 1.1, 17.27], [0.0, 5.0, 18.03], [2.29, 2.25, 18.03], [3.2, 0.66, 18.8], [3.68, 3.41, 18.8], [1.39, 2.18, 19.79], [0.9, 4.92, 19.79], [0.0, 3.33, 20.56], [2.29, 0.59, 20.56], [3.19, 4.49, 21.33], [3.68, 1.75, 21.34], [1.38, 0.51, 22.32], [0.91, 3.26, 22.33], [0.01, 1.69, 23.11], [2.29, 4.41, 23.1], [3.23, 2.86, 23.92], [3.67, 0.1, 23.81], [1.39, 4.34, 24.89], [0.98, 1.54, 24.87], [4.53, 5.46, 25.54], [2.3, 2.74, 25.73], [3.42, 1.26, 26.38], [3.67, 4.01, 26.45], [3.84, 3.6, 50.45], [2.34, 4.01, 49.56], [2.98, 5.42, 48.34], [2.51, 2.62, 48.2], [0.46, 3.99, 47.38], [0.47, 1.23, 47.34], [3.87, 5.38, 46.66], [1.56, 2.61, 46.52], [2.77, 1.26, 45.84], [2.76, 4.0, 45.83], [0.25, 5.3, 45.0], [0.74, 2.59, 44.82], [4.42, 4.0, 43.63], [1.48, 4.35, 42.84], [3.77, 0.31, 42.68], [2.12, 0.66, 41.88], [3.03, 2.06, 40.69], [2.51, 4.79, 40.55], [0.5, 0.64, 39.72], [0.48, 3.38, 39.68], [3.89, 2.02, 39.03], [1.59, 4.74, 38.88], [2.78, 3.39, 38.23], [2.8, 0.63, 38.2], [0.22, 1.98, 37.37], [0.74, 4.71, 37.22], [4.42, 0.62, 36.03], [1.48, 0.97, 35.23], [3.77, 2.42, 35.08], [2.12, 2.77, 34.28], [3.0, 4.16, 33.06], [2.5, 1.46, 32.92], [0.45, 2.76, 32.08], [0.45, 5.51, 32.07], [3.84, 4.16, 31.38], [1.55, 1.38, 31.27], [2.73, 0.04, 30.6], [2.72, 2.77, 30.57], [0.17, 4.11, 29.69], [0.65, 1.33, 29.63], [4.44, 2.67, 28.41], [1.41, 2.94, 27.52]], "largest_force_eV_per_A": 0.016}, "notes_on_the_results": {"warnings": ["Te₂O₅'s bare levels, and so the dipole, are those of its partly filled plane, and may be far from a real surface's. So may the line-up, where the crystals hardly bond."]}, "run_times": ["structure search with the learned potential PET-MAD and D3 (90 atoms): 312 s on 16 vCPUs (AMD EPYC).", "r²SCAN+rVV10 potentials and edges of a bulk crystal in our DFT code, 2 runs (6 to 14 atoms): 3 to 13 s each on 16 vCPUs (AMD EPYC).", "HSE06 band edges of a bulk crystal in our DFT code, 2 runs (6 to 14 atoms): 5 to 17 s each on 16 vCPUs (AMD EPYC, Intel Xeon).", "r²SCAN+rVV10 relaxation of a slab in our DFT code, 3 runs (42 to 90 atoms): 39 to 167 s each on 16 vCPUs (AMD EPYC, Intel Xeon).", "r²SCAN+rVV10 single point of a slab in our DFT code, 3 runs (42 to 90 atoms): 19 to 66 s each on 16 vCPUs (AMD EPYC, Intel Xeon)."]}